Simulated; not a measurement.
{"material": "P-6m2 NbN(10-10) on F-43m SiC(110)", "family": "metals on semiconductors and insulators", "design": {"substrate": "SiC", "film": "NbN P-6m2", "fit": 1}, "method": "One abrupt interface between two stoichiometric slabs in vacuum, at 0 K, with the film strained to the substrate. Indices are on the axes of each space group's standard setting. Each crystal was relaxed beforehand in r²SCAN+rVV10 in VASP. The learned potential PET-MAD ranked its faces and endings, and with D3 chose the arrangement, and but for magnetic metals and some other magnets set the film's thinning and inner displacements and each slab's far face, which DFT holds as they are. r²SCAN+rVV10 in our DFT code (PAW, 480 eV, dipole correction) relaxed up to 6 Å on each side of the interface, and the same atoms of each slab alone, for up to three pairs of endings. The values are those of the pair with the highest work of separation less the cost of its two cuts, which is the potential's less what the bare slabs gain in DFT. Band edges are those of the unstrained bulk crystals in HSE06, plus any spin–orbit shift from r²SCAN in VASP, lined up by the atoms' potentials in each slab's middle, and followed to the interface along any field there.", "check_against_measurements": {"summary": "The barriers were compared with published measurements on 249 pairs, whatever face was measured and with a pair's two barriers related by its measured gap, and were 0.45 eV off for electrons and 0.53 for holes (root mean square), with the largest misses on wide gaps. Their differences between two substrates under one metal beat predicting none, though for electrons only narrowly without the gaps of over 5 eV, but those between two metals on one substrate didn't: they were 0.44 eV off against 0.38, though 70% of those measured at 0.2 eV or more had the right sign. The works were compared with those of 62 pairs, mostly from liquid drops on ceramics or glass and then raised by 28% (the median by which the solid metals' calculated surface energies exceed their liquids' measured surface tensions), and were 0.76 J/m² too high on average, most of all on nitrides, SiC and diamond, and their differences were worse than predicting none (1.04 against 0.54 J/m²). The dipole is unchecked. Where two metals' barriers were calculated to differ by 0.65 eV or more, the measured difference was typically a third of that, so a ranking of metals is the calculation's, and may not hold in real contacts. The 25 electron barriers that were calculated at 0.6 eV or less, with 1.5 eV or more for holes, were 0.5 eV too low on average. About a fifth of the library was added after this comparison: most of its magnets, ordered alloys and semimetals, every crystal of over 24 atoms, and those with Pr, Nd or a noble gas. Eleven electron barriers with those metals, seven of them Cr's, were then 0.77 eV off, or 0.43 without Cr on BN, which was 2.2 eV too low. Three more were stopped unfinished.", "properties": {"electron barrier": {"bar": "missed, with an error in a change of substrate of 0.63 eV, against a bar of 0.40 and 1.31 for predicting no change", "least_change_taken_as_resolved": "0.65 eV"}, "hole barrier": {"bar": "missed, with an error in a change of substrate of 0.80 eV, against a bar of 0.40 and 1.71 for predicting no change", "least_change_taken_as_resolved": "0.8 eV"}}, "failed": {"a barrier's change between two metals on one substrate": "an error of 0.44 eV, against a bar of 0.40 and 0.38 for predicting no change", "work of separation": "an error in a change of 1.04 J/m², against a bar of 0.45 and 0.54 for predicting no change"}}, "warnings": ["Nothing tests how far the two crystals would react in time, or whether this interface could be grown. Other faces, endings or oxygen contents can give very different values."], "caution": "Some of these results are doubtful; see the notes after them.", "substrate": {"formula": "SiC", "space_group": "F-43m", "lattice_lengths_A": [4.35, 4.35, 4.35], "face": "(110)", "cells_in_the_ending": 1, "outer_planes_before_relaxing": "SiC, SiC at 1.5 Å", "on_the_relaxed_bare_face": "each element's outermost atom lies at a depth of 0.0 Å for C and 0.2 Å for Si", "hse06_gap_eV": 2.22, "r2scan_rvv10_gap_without_spin_orbit_coupling_eV": 1.68, "spin_orbit_coupling_included": false, "bare_ionisation_energy_eV": 6.72, "bare_electron_affinity_eV": 4.49}, "film": {"formula": "NbN", "space_group": "P-6m2", "lattice_lengths_A": [2.948, 2.948, 2.873], "face": "(10-10)", "cells_in_the_ending": 1, "outer_planes_before_relaxing": "N, Nb at 0.9 Å, N at 2.6 Å", "on_the_relaxed_bare_face": "each element's outermost atom lies at a depth of 0.0 Å for N and 0.6 Å for Nb", "note": "The lattice lengths are the unstrained crystal's, and the bare levels the strained film's.", "bare_work_function_eV": 5.39}, "fit": "3 cells of NbN(10-10) on 2 of SiC(110), with [1-210] along [1-10], in 26.8 Å² and 78 atoms; the film is strained by +4.3% and +1.0% in the plane and −1.4% along its normal", "values": {"electron_barrier_eV": 1.08, "hole_barrier_eV": 1.15, "work_of_separation_J_per_m2": 3.22, "shortest_distance_across_A": 1.79, "interface_dipole_eV": -0.18}, "standard_errors": {}, "definitions": {"electron_barrier_eV": "The substrate's conduction edge less the Fermi level.", "hole_barrier_eV": "The Fermi level less the substrate's valence edge.", "work_of_separation_J_per_m2": "The energy to part the interface into two relaxed slabs, with the film still strained.", "shortest_distance_across_A": "The shortest distance between an atom of the substrate and one of the film.", "interface_dipole_eV": "How far joining raises the film's levels against the substrate's, from where a common vacuum level puts them."}, "search": ["the learned potential PET-MAD, with D3's dispersion, relaxed 32 placings, and has a work of separation of 3.51 J/m² for this one", "SiC ends, before relaxing and in one cell of its face, in SiC, SiC at 1.5 Å", "NbN ends, before relaxing and in one cell of its face, in N, Nb at 0.9 Å, N at 2.6 Å"], "other_endings": [], "bonding": "shortest distance across 1.79 Å (N–Si, the film's atom first); contacts within 1.17 times their covalent radii and 0.7 Å of both atoms' shortest: N–Si 7.5 per nm² at 1.79–1.80 Å, Nb–C 7.5 per nm² at 2.34–2.42 Å", "structure": {"cell_A": [[3.076, 0.0, 0.0], [0.0, 8.701, 0.0], [0.0, 0.0, 43.2]], "symbols": "Si C Si C Si C Si C Si C Si C Si C Si C Si C Si C Si C Si C Si C Si C Si C Si C Si C Si C Si C Si C Si C Si C Si C Si C Nb N Nb N Nb N Nb N Nb N Nb N Nb N Nb N Nb N Nb N Nb N Nb N Nb N Nb N Nb N", "substrate_atoms": 48, "positions_from_the_learned_potential_A": [[1.53, 1.95, 7.21], [3.07, 1.13, 6.97], [3.08, 0.0, 8.44], [1.54, 3.29, 8.48], [1.54, 2.17, 10.05], [3.07, 1.08, 10.02], [3.08, 0.0, 11.56], [1.54, 3.27, 11.57], [1.54, 2.18, 13.1], [0.0, 1.09, 13.1], [0.0, 0.0, 14.64], [1.54, 3.26, 14.64], [1.54, 2.18, 16.18], [0.0, 1.09, 16.18], [0.0, 0.0, 17.72], [1.54, 3.26, 17.72], [1.54, 2.18, 19.25], [3.08, 1.08, 19.24], [0.0, 8.65, 20.76], [1.54, 3.31, 20.75], [1.54, 2.13, 22.21], [0.0, 1.12, 22.18], [0.0, 0.16, 23.75], [1.54, 3.08, 23.74], [1.53, 6.3, 7.21], [3.07, 5.48, 6.97], [3.08, 4.35, 8.44], [1.54, 7.64, 8.48], [1.54, 6.52, 10.05], [3.07, 5.43, 10.02], [3.08, 4.35, 11.56], [1.54, 7.62, 11.57], [1.54, 6.53, 13.1], [0.0, 5.44, 13.1], [0.0, 4.35, 14.64], [1.54, 7.61, 14.64], [1.54, 6.53, 16.18], [0.0, 5.44, 16.18], [0.0, 4.35, 17.72], [1.54, 7.61, 17.72], [1.54, 6.52, 19.27], [3.08, 5.44, 19.26], [0.0, 4.39, 20.82], [1.54, 7.56, 20.82], [1.54, 6.56, 22.5], [0.0, 5.44, 22.47], [0.0, 4.05, 23.8], [1.54, 7.88, 23.82], [1.53, 2.51, 36.23], [3.07, 3.96, 35.49], [3.07, 2.51, 33.79], [1.53, 3.96, 32.94], [1.53, 2.51, 31.26], [0.0, 3.96, 30.43], [3.07, 2.5, 28.67], [1.54, 3.94, 27.9], [1.54, 2.54, 26.01], [3.08, 4.15, 25.57], [1.53, 5.41, 36.23], [3.07, 6.86, 35.49], [3.07, 5.41, 33.79], [1.53, 6.86, 32.94], [1.53, 5.41, 31.26], [0.0, 6.86, 30.43], [3.07, 5.4, 28.78], [1.54, 6.86, 28.02], [1.54, 5.48, 26.32], [3.07, 6.79, 25.77], [1.53, 8.31, 36.23], [3.07, 1.06, 35.49], [3.07, 8.31, 33.79], [1.53, 1.06, 32.94], [1.53, 8.31, 31.26], [0.0, 1.06, 30.43], [3.07, 8.33, 28.73], [1.54, 1.07, 27.84], [1.54, 8.24, 26.15], [0.0, 1.01, 25.34]], "relaxed_positions_A": [[1.53, 1.95, 7.21], [3.07, 1.13, 6.97], [3.08, 0.0, 8.44], [1.54, 3.29, 8.48], [1.54, 2.17, 10.05], [3.07, 1.08, 10.02], [3.08, 0.0, 11.56], [1.54, 3.27, 11.57], [1.54, 2.18, 13.1], [0.0, 1.09, 13.1], [0.0, 0.0, 14.64], [1.54, 3.26, 14.64], [1.54, 2.18, 16.18], [0.0, 1.09, 16.18], [0.0, 0.0, 17.72], [1.54, 3.26, 17.72], [1.54, 2.18, 19.25], [3.08, 1.08, 19.25], [-0.0, 8.65, 20.77], [1.54, 3.3, 20.77], [1.54, 2.14, 22.23], [-0.0, 1.11, 22.2], [-0.0, 0.17, 23.79], [1.54, 3.09, 23.76], [1.53, 6.3, 7.21], [3.07, 5.48, 6.97], [3.08, 4.35, 8.44], [1.54, 7.64, 8.48], [1.54, 6.52, 10.05], [3.07, 5.43, 10.02], [3.08, 4.35, 11.56], [1.54, 7.62, 11.57], [1.54, 6.53, 13.1], [0.0, 5.44, 13.1], [0.0, 4.35, 14.64], [1.54, 7.61, 14.64], [1.54, 6.53, 16.18], [0.0, 5.44, 16.18], [0.0, 4.35, 17.72], [1.54, 7.61, 17.72], [1.54, 6.52, 19.26], [3.08, 5.44, 19.26], [-0.0, 4.39, 20.83], [1.54, 7.57, 20.82], [1.54, 6.55, 22.46], [-0.0, 5.44, 22.48], [-0.0, 4.06, 23.81], [1.54, 7.88, 23.81], [1.53, 2.51, 36.24], [3.07, 3.96, 35.5], [3.07, 2.51, 33.8], [1.53, 3.96, 32.95], [1.54, 2.51, 31.27], [0.0, 3.96, 30.44], [3.08, 2.51, 28.7], [1.54, 3.95, 27.92], [1.54, 2.54, 26.04], [3.08, 4.17, 25.6], [1.53, 5.41, 36.24], [3.07, 6.86, 35.5], [3.07, 5.41, 33.8], [1.53, 6.86, 32.95], [1.54, 5.41, 31.27], [0.0, 6.86, 30.44], [3.08, 5.41, 28.81], [1.54, 6.86, 28.02], [1.54, 5.48, 26.35], [3.08, 6.83, 25.82], [1.53, 8.31, 36.24], [3.07, 1.06, 35.5], [3.07, 8.31, 33.8], [1.53, 1.06, 32.95], [1.54, 8.31, 31.27], [0.0, 1.06, 30.44], [3.08, 8.32, 28.76], [1.54, 1.07, 27.86], [1.54, 8.25, 26.2], [-0.0, 1.0, 25.38]], "largest_force_eV_per_A": 0.065}, "notes_on_the_results": {"known_limit": "Against measurements of liquid metals on crystals with a gap, this method's works of separation did worse than predicting no change. They are those of ideal, clean faces, and can be many times the measured ones, above all on diamond, SiC and nitrides. Our DFT code often warns that a k-mesh, which is shifted off Γ, lacks the crystal's symmetry. For 107 bulk crystals with that warning, the HSE06 gaps were within 0.1 eV of VASP's. Its effect on the slabs is untested. ", "warnings": ["Alone, the slab of SiC has states deep in its gap, as a face that isn't fully reconstructed does. Its bare levels, the dipole and the work may therefore be far from a real surface's, and so may the line-up where the crystals hardly bond."]}, "run_times": ["structure search with the learned potential PET-MAD and D3 (78 atoms): 177 s on 16 vCPUs (AMD EPYC).", "r²SCAN+rVV10 potentials and edges of a bulk crystal in our DFT code (2 atoms): 6 s on 16 vCPUs (Intel Xeon).", "HSE06 band edges of a bulk crystal in our DFT code (2 atoms): 8 s on 16 vCPUs (Intel Xeon).", "r²SCAN+rVV10 relaxation of a slab in our DFT code, 3 runs (30 to 78 atoms): 36 to 135 s each on 16 vCPUs (AMD EPYC).", "r²SCAN+rVV10 single point of a slab in our DFT code, 3 runs (30 to 78 atoms): 10 to 262 s each on 16 vCPUs (AMD EPYC, Intel Xeon)."]}